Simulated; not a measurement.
{"series": "Reactions at a model of an imide bridge (silicon nitride, as SiH3NHSiH3), at its H–N(SiH3)2: exchange", "what_changes": "the molecule", "about": "These values are gathered from the members' own records, and the series may have further members that aren't given here. A pair of members is compared in the methods that have both. The methods disagree on it if two put it in opposite orders, each by more than any stated margin, and it's otherwise too close to tell if one is within that margin. Signs are counted likewise. A percentage is null where the mean size is within the margin. Agreement between methods doesn't show that they're right.", "quantities": [{"quantity": "the reaction's enthalpy at 298 K, in kJ/mol", "methods_and_checks": ["Single points in def2-TZVPD in PySCF, on ωB97X-D3(BJ) structures (or in a few cases ωB97X-V's) that the learned potential OrbMol-v2 proposed, with harmonic thermal terms. Each is one reaction of free molecules in the gas, which was listed by rule, and the pair may react faster in another way. Against measurements on small molecules, ωB97M-V missed three of our five marks. Its reaction enthalpies are off by 7 kJ/mol on average (8%) in 27 cases with no transition metal, which passed, and by 20 (24%) in 14 with one, which missed. Its 16 rates of abstraction are off threefold on average, which passed. Its 12 other rates are off twentyfold, and their changes between like cases by 106%, which missed. The worst are its only two of transition metals: Ti(NMe2)4 with NH3 is ten million times too slow, for no known reason, and Fe(CO)4 with H2, which changes spin, 20,000 times too fast. Its 20 activation energies are off by 7 kJ/mol (42%), which missed. In that order CCSD(T), which lacks that Ti case, is off by 6%, 16%, elevenfold, eightfold and 21%. Four more cases have no calculated rate. Nearly all the rates are of silanes and germanes, and none is of Mo, W, Ru, Rh or Ir, nor of an exchange between centres, a silylation, an addition to an oxo or a transfer of O. The second reactant is a small molecule that stands for one site of a surface, and its other groups only cap the bonds that would go on into the solid. It's free in the gas, so it lacks the solid's stiffness, crowding and neighbouring sites, and a cap that bends round and binds can set a value or a trend. Each molecule is taken as a monomer, though some dimerise, as many of Al's do. No site's model was checked against a measurement on a surface. So a small difference between two sites may be chance."], "members": [{"member": "Al(CH3)3 + SiH3NHSiH3 → Al(N(SiH3)2)(CH3)2 + CH4", "ωB97M-V": -115.7, "PW6B95-D3(BJ)": -119.2, "PBE0-D3(BJ)": -113.8, "r²SCAN-D4": -119.4}, {"member": "Al(CH3CH(CH3)O)(CH3)2 + SiH3NHSiH3 → Al(CH3CH(CH3)O)(N(SiH3)2)(CH3) + CH4", "ωB97M-V": -110.3, "PW6B95-D3(BJ)": -114.0, "PBE0-D3(BJ)": -108.5, "r²SCAN-D4": -114.4}, {"member": "Al(CH3CH(CH3)O)(CH3)2 + SiH3NHSiH3 → Al(N(SiH3)2)(CH3)2 + CH3CH(CH3)OH", "note": "Its own record has doubts.", "ωB97M-V": 31.0, "PW6B95-D3(BJ)": 29.6, "PBE0-D3(BJ)": 27.2, "r²SCAN-D4": 31.3}, {"member": "Hf(CH3)2Cp2 + SiH3NHSiH3 → Hf(N(SiH3)2)(CH3)2Cp + CpH (Cp is cyclopentadienyl, C5H5)", "ωB97M-V": 66.0, "PW6B95-D3(BJ)": 70.1, "PBE0-D3(BJ)": 62.4, "r²SCAN-D4": 57.8}, {"member": "Hf(CH3)2Cp2 + SiH3NHSiH3 → Hf(N(SiH3)2)(CH3)Cp2 + CH4 (Cp is cyclopentadienyl, C5H5)", "ωB97M-V": -122.5, "PW6B95-D3(BJ)": -132.0, "PBE0-D3(BJ)": -122.2, "r²SCAN-D4": -123.1}, {"member": "Hf(CH3CH(CH3)O)4 + SiH3NHSiH3 → Hf(CH3CH(CH3)O)3(N(SiH3)2) + CH3CH(CH3)OH", "note": "Its own record has doubts.", "ωB97M-V": 38.3, "PW6B95-D3(BJ)": 33.6, "PBE0-D3(BJ)": 35.2, "r²SCAN-D4": 38.8}, {"member": "Hf(CH3O)(MeCp)2(CH3) + SiH3NHSiH3 → Hf(N(SiH3)2)(CH3O)(MeCp)(CH3) + MeCpH (MeCp is methylcyclopentadienyl, C6H7)", "ωB97M-V": 43.3, "PW6B95-D3(BJ)": 48.5, "PBE0-D3(BJ)": 37.7, "r²SCAN-D4": 35.5}, {"member": "Hf(CH3O)(MeCp)2(CH3) + SiH3NHSiH3 → Hf(N(SiH3)2)(CH3O)(MeCp)2 + CH4 (MeCp is methylcyclopentadienyl, C6H7)", "ωB97M-V": -127.9, "PW6B95-D3(BJ)": -138.0, "PBE0-D3(BJ)": -126.5, "r²SCAN-D4": -127.1}, {"member": "Hf(CH3O)(MeCp)2(CH3) + SiH3NHSiH3 → Hf(N(SiH3)2)(MeCp)2(CH3) + CH3OH (MeCp is methylcyclopentadienyl, C6H7)", "ωB97M-V": 39.6, "PW6B95-D3(BJ)": 32.2, "PBE0-D3(BJ)": 36.9, "r²SCAN-D4": 49.3}, {"member": "Hf(CH3O)3Cp + SiH3NHSiH3 → Hf(N(SiH3)2)(CH3O)2Cp + CH3OH (Cp is cyclopentadienyl, C5H5)", "ωB97M-V": 34.8, "PW6B95-D3(BJ)": 33.4, "PBE0-D3(BJ)": 32.3, "r²SCAN-D4": 37.5}, {"member": "Hf(CH3O)3Cp + SiH3NHSiH3 → Hf(N(SiH3)2)(CH3O)3 + CpH (Cp is cyclopentadienyl, C5H5)", "ωB97M-V": 49.3, "PW6B95-D3(BJ)": 52.1, "PBE0-D3(BJ)": 48.4, "r²SCAN-D4": 46.1}, {"member": "Hf(MeCp)2(CH3)2 + SiH3NHSiH3 → Hf(N(SiH3)2)(MeCp)(CH3)2 + MeCpH (MeCp is methylcyclopentadienyl, C6H7)", "ωB97M-V": 64.2, "PW6B95-D3(BJ)": 66.7, "PBE0-D3(BJ)": 58.7, "r²SCAN-D4": 54.7}, {"member": "Hf(MeCp)2(CH3)2 + SiH3NHSiH3 → Hf(N(SiH3)2)(MeCp)2(CH3) + CH4 (MeCp is methylcyclopentadienyl, C6H7)", "ωB97M-V": -130.2, "PW6B95-D3(BJ)": -142.7, "PBE0-D3(BJ)": -129.6, "r²SCAN-D4": -128.2}, {"member": "Hf(N(CH3)2)3Cp + SiH3NHSiH3 → Hf(N(SiH3)2)(N(CH3)2)2Cp + HN(CH3)2 (Cp is cyclopentadienyl, C5H5)", "ωB97M-V": -38.9, "PW6B95-D3(BJ)": -42.9, "PBE0-D3(BJ)": -38.9, "r²SCAN-D4": -35.7}, {"member": "Hf(N(CH3)2)3Cp + SiH3NHSiH3 → Hf(N(SiH3)2)(N(CH3)2)3 + CpH (Cp is cyclopentadienyl, C5H5)", "ωB97M-V": 51.9, "PW6B95-D3(BJ)": 53.4, "PBE0-D3(BJ)": 45.5, "r²SCAN-D4": 45.9}, {"member": "Hf(N(CH3)2)4 + SiH3NHSiH3 → Hf(N(SiH3)2)(N(CH3)2)3 + HN(CH3)2", "note": "Its own record has doubts.", "ωB97M-V": -32.5, "PW6B95-D3(BJ)": -37.0, "PBE0-D3(BJ)": -33.5, "r²SCAN-D4": -31.6}, {"member": "HfCl4 + SiH3NHSiH3 → Hf(N(SiH3)2)Cl3 + HCl", "ωB97M-V": 54.7, "PW6B95-D3(BJ)": 53.0, "PBE0-D3(BJ)": 55.0, "r²SCAN-D4": 58.7}, {"member": "HfCp2Cl2 + SiH3NHSiH3 → Hf(N(SiH3)2)Cp2Cl + HCl (Cp is cyclopentadienyl, C5H5)", "ωB97M-V": 79.5, "PW6B95-D3(BJ)": 78.0, "PBE0-D3(BJ)": 82.1, "r²SCAN-D4": 84.7}, {"member": "HfCp2Cl2 + SiH3NHSiH3 → Hf(N(SiH3)2)CpCl2 + CpH (Cp is cyclopentadienyl, C5H5)", "ωB97M-V": 53.8, "PW6B95-D3(BJ)": 57.6, "PBE0-D3(BJ)": 51.2, "r²SCAN-D4": 45.8}, {"member": "HfCpCl3 + SiH3NHSiH3 → Hf(N(SiH3)2)Cl3 + CpH (Cp is cyclopentadienyl, C5H5)", "ωB97M-V": 77.3, "PW6B95-D3(BJ)": 78.1, "PBE0-D3(BJ)": 74.7, "r²SCAN-D4": 68.8}, {"member": "HfCpCl3 + SiH3NHSiH3 → Hf(N(SiH3)2)CpCl2 + HCl (Cp is cyclopentadienyl, C5H5)", "ωB97M-V": 64.8, "PW6B95-D3(BJ)": 62.1, "PBE0-D3(BJ)": 66.2, "r²SCAN-D4": 69.3}, {"member": "HfI4 + SiH3NHSiH3 → Hf(N(SiH3)2)I3 + HI", "note": "In the product the new group has bent back and binds the metal again (Hf–H 2.47 Å, order 0.12), which lowers its enthalpy and entropy. A surface may not allow that, unless it's by a neighbouring group of the site itself.", "ωB97M-V": 31.3, "PW6B95-D3(BJ)": 34.8, "PBE0-D3(BJ)": 37.7, "r²SCAN-D4": 39.4}, {"member": "Mo(N(CH3)2)4 + SiH3NHSiH3 → Mo(N(SiH3)2)(N(CH3)2)3 + HN(CH3)2", "ωB97M-V": -5.9, "PW6B95-D3(BJ)": -12.6, "PBE0-D3(BJ)": -8.6, "r²SCAN-D4": -5.6}, {"member": "MoCl5 + SiH3NHSiH3 → Mo(N(SiH3)2)Cl4 + HCl", "ωB97M-V": -31.9, "PW6B95-D3(BJ)": -25.9, "PBE0-D3(BJ)": -23.7, "r²SCAN-D4": -12.0}, {"member": "MoF6 + SiH3NHSiH3 → Mo(N(SiH3)2)F5 + HF", "ωB97M-V": 25.5, "PW6B95-D3(BJ)": 15.8, "PBE0-D3(BJ)": 21.7, "r²SCAN-D4": 33.3}, {"member": "MoH2Cp2 + SiH3NHSiH3 → MoH(N(SiH3)2)Cp2 + H2 (Cp is cyclopentadienyl, C5H5)", "ωB97M-V": 8.1, "PW6B95-D3(BJ)": -1.6, "PBE0-D3(BJ)": 10.4, "r²SCAN-D4": 4.5}, {"member": "MoO2(acac)2 + SiH3NHSiH3 → MoO2(N(SiH3)2)(acac) + Hacac (acac is acetylacetonate, C5H7O2)", "ωB97M-V": 51.1, "PW6B95-D3(BJ)": 44.1, "PBE0-D3(BJ)": 37.4, "r²SCAN-D4": 49.5}, {"member": "MoO2Br2 + SiH3NHSiH3 → MoO2(N(SiH3)2)Br + HBr", "ωB97M-V": 28.6, "PW6B95-D3(BJ)": 31.5, "PBE0-D3(BJ)": 30.3, "r²SCAN-D4": 32.9}, {"member": "MoOF4 + SiH3NHSiH3 → MoO(N(SiH3)2)F3 + HF", "ωB97M-V": 33.2, "PW6B95-D3(BJ)": 23.8, "PBE0-D3(BJ)": 24.1, "r²SCAN-D4": 37.2}, {"member": "Ru(C2H5)Cp(CO)2 + SiH3NHSiH3 → Ru(N(SiH3)2)Cp(CO)2 + C2H6 (Cp is cyclopentadienyl, C5H5)", "note": "Its own record has doubts.", "ωB97M-V": -18.6, "PW6B95-D3(BJ)": -20.8, "PBE0-D3(BJ)": -12.7, "r²SCAN-D4": -11.7}, {"member": "Si(CH3)2(N(CH3)2)2 + SiH3NHSiH3 → Si(CH3)2(N(CH3)2)(N(SiH3)2) + HN(CH3)2", "ωB97M-V": -21.3, "PW6B95-D3(BJ)": -24.7, "PBE0-D3(BJ)": -22.8, "r²SCAN-D4": -20.9}, {"member": "Si(CH3)3(N(CH3)2) + SiH3NHSiH3 → Si(CH3)3(N(SiH3)2) + HN(CH3)2", "ωB97M-V": -18.6, "PW6B95-D3(BJ)": -22.0, "PBE0-D3(BJ)": -21.0, "r²SCAN-D4": -19.2}, {"member": "Si(CH3)3(NHSi(CH3)3) + SiH3NHSiH3 → Si(CH3)3(N(SiH3)2) + Si(CH3)3(NH2)", "ωB97M-V": -3.6, "PW6B95-D3(BJ)": -4.0, "PBE0-D3(BJ)": -4.6, "r²SCAN-D4": -4.1}, {"member": "Si(CH3)3(OCH3) + SiH3NHSiH3 → Si(CH3)3(N(SiH3)2) + CH3OH", "ωB97M-V": 31.4, "PW6B95-D3(BJ)": 29.2, "PBE0-D3(BJ)": 26.1, "r²SCAN-D4": 33.7}, {"member": "Si(OCH3)3(CH2CH2CH3) + SiH3NHSiH3 → Si(OCH3)2(N(SiH3)2)(CH2CH2CH3) + CH3OH", "ωB97M-V": 21.7, "PW6B95-D3(BJ)": 20.2, "PBE0-D3(BJ)": 17.3, "r²SCAN-D4": 24.7}, {"member": "SiCl(CH3)3 + SiH3NHSiH3 → Si(CH3)3(N(SiH3)2) + HCl", "ωB97M-V": 36.5, "PW6B95-D3(BJ)": 37.0, "PBE0-D3(BJ)": 38.0, "r²SCAN-D4": 39.8}, {"member": "SiCl3(CH2CH2CH3) + SiH3NHSiH3 → SiCl2(N(SiH3)2)(CH2CH2CH3) + HCl", "note": "Its own record has doubts.", "ωB97M-V": 12.4, "PW6B95-D3(BJ)": 11.2, "PBE0-D3(BJ)": 14.8, "r²SCAN-D4": 18.6}, {"member": "Ti(N(CH3)2)4 + SiH3NHSiH3 → Ti(N(SiH3)2)(N(CH3)2)3 + HN(CH3)2", "note": "Its own record has doubts.", "ωB97M-V": -27.8, "PW6B95-D3(BJ)": -32.0, "PBE0-D3(BJ)": -29.3, "r²SCAN-D4": -24.9}, {"member": "WCl5 + SiH3NHSiH3 → W(N(SiH3)2)Cl4 + HCl", "note": "Its own record has doubts.", "ωB97M-V": -24.3, "PW6B95-D3(BJ)": -20.1, "PBE0-D3(BJ)": -17.7, "r²SCAN-D4": -8.1}, {"member": "WF6 + SiH3NHSiH3 → W(N(SiH3)2)F5 + HF", "ωB97M-V": 43.4, "PW6B95-D3(BJ)": 36.0, "PBE0-D3(BJ)": 39.8, "r²SCAN-D4": 50.3}, {"member": "Zr(N(CH3)2)4 + SiH3NHSiH3 → Zr(N(SiH3)2)(N(CH3)2)3 + HN(CH3)2", "note": "Its own record has doubts.", "ωB97M-V": -33.1, "PW6B95-D3(BJ)": -37.9, "PBE0-D3(BJ)": -34.2, "r²SCAN-D4": -29.8}], "agreement": {"margin": 4.0, "all methods": {"on_each_member's_sign": {"agree": 39, "disagree": 0, "too_close_to_tell": 2}, "on_each_pair's_order": {"agree": 714, "disagree": 18, "too_close_to_tell": 88}}, "PW6B95-D3(BJ) against ωB97M-V": {"on_each_member's_sign": {"agree": 39, "disagree": 0, "too_close_to_tell": 2}, "on_each_pair's_order": {"agree": 749, "disagree": 3, "too_close_to_tell": 68}, "mean_difference": -2.54, "mean_absolute_difference_as_percent_of_the_mean_size": 9.3, "mean_absolute_difference_in_changes_between_members_as_percent_of_their_mean_size": 8.7}, "PBE0-D3(BJ) against ωB97M-V": {"on_each_member's_sign": {"agree": 40, "disagree": 0, "too_close_to_tell": 1}, "on_each_pair's_order": {"agree": 750, "disagree": 2, "too_close_to_tell": 68}, "mean_difference": -1.1, "mean_absolute_difference_as_percent_of_the_mean_size": 7.0, "mean_absolute_difference_in_changes_between_members_as_percent_of_their_mean_size": 7.4}, "r²SCAN-D4 against ωB97M-V": {"on_each_member's_sign": {"agree": 40, "disagree": 0, "too_close_to_tell": 1}, "on_each_pair's_order": {"agree": 736, "disagree": 8, "too_close_to_tell": 76}, "mean_difference": 1.55, "mean_absolute_difference_as_percent_of_the_mean_size": 10.1, "mean_absolute_difference_in_changes_between_members_as_percent_of_their_mean_size": 10.9}}}, {"quantity": "the enthalpy of the fastest path's highest saddle over the free reactants at 298 K, in kJ/mol", "methods_and_checks": ["Single points in def2-TZVPD in PySCF, on ωB97X-D3(BJ) structures (or in a few cases ωB97X-V's) that the learned potential OrbMol-v2 proposed, with harmonic thermal terms. Each is one reaction of free molecules in the gas, which was listed by rule, and the pair may react faster in another way. Against measurements on small molecules, ωB97M-V missed three of our five marks. Its reaction enthalpies are off by 7 kJ/mol on average (8%) in 27 cases with no transition metal, which passed, and by 20 (24%) in 14 with one, which missed. Its 16 rates of abstraction are off threefold on average, which passed. Its 12 other rates are off twentyfold, and their changes between like cases by 106%, which missed. The worst are its only two of transition metals: Ti(NMe2)4 with NH3 is ten million times too slow, for no known reason, and Fe(CO)4 with H2, which changes spin, 20,000 times too fast. Its 20 activation energies are off by 7 kJ/mol (42%), which missed. In that order CCSD(T), which lacks that Ti case, is off by 6%, 16%, elevenfold, eightfold and 21%. Four more cases have no calculated rate. Nearly all the rates are of silanes and germanes, and none is of Mo, W, Ru, Rh or Ir, nor of an exchange between centres, a silylation, an addition to an oxo or a transfer of O. The second reactant is a small molecule that stands for one site of a surface, and its other groups only cap the bonds that would go on into the solid. It's free in the gas, so it lacks the solid's stiffness, crowding and neighbouring sites, and a cap that bends round and binds can set a value or a trend. Each molecule is taken as a monomer, though some dimerise, as many of Al's do. No site's model was checked against a measurement on a surface. So a small difference between two sites may be chance."], "members": [{"member": "Al(CH3)3 + SiH3NHSiH3 → Al(N(SiH3)2)(CH3)2 + CH4", "ωB97M-V": 11.3, "PW6B95-D3(BJ)": 7.5, "PBE0-D3(BJ)": -4.4, "r²SCAN-D4": -9.5}, {"member": "Al(CH3CH(CH3)O)(CH3)2 + SiH3NHSiH3 → Al(CH3CH(CH3)O)(N(SiH3)2)(CH3) + CH4", "ωB97M-V": 17.9, "PW6B95-D3(BJ)": 13.6, "PBE0-D3(BJ)": 2.4, "r²SCAN-D4": -3.1}, {"member": "Al(CH3CH(CH3)O)(CH3)2 + SiH3NHSiH3 → Al(N(SiH3)2)(CH3)2 + CH3CH(CH3)OH", "note": "Its own record has doubts.", "ωB97M-V": -29.7, "PW6B95-D3(BJ)": -29.9, "PBE0-D3(BJ)": -41.9, "r²SCAN-D4": -42.2}, {"member": "Hf(CH3)2Cp2 + SiH3NHSiH3 → Hf(N(SiH3)2)(CH3)2Cp + CpH (Cp is cyclopentadienyl, C5H5)", "ωB97M-V": 126.4, "PW6B95-D3(BJ)": 123.2, "PBE0-D3(BJ)": 113.1, "r²SCAN-D4": 110.6}, {"member": "Hf(CH3)2Cp2 + SiH3NHSiH3 → Hf(N(SiH3)2)(CH3)Cp2 + CH4 (Cp is cyclopentadienyl, C5H5)", "ωB97M-V": 55.0, "PW6B95-D3(BJ)": 39.5, "PBE0-D3(BJ)": 45.0, "r²SCAN-D4": 47.7}, {"member": "Hf(CH3CH(CH3)O)4 + SiH3NHSiH3 → Hf(CH3CH(CH3)O)3(N(SiH3)2) + CH3CH(CH3)OH", "note": "Its own record has doubts.", "ωB97M-V": -5.5, "PW6B95-D3(BJ)": -2.6, "PBE0-D3(BJ)": -8.2, "r²SCAN-D4": -7.0}, {"member": "Hf(CH3O)(MeCp)2(CH3) + SiH3NHSiH3 → Hf(N(SiH3)2)(CH3O)(MeCp)(CH3) + MeCpH (MeCp is methylcyclopentadienyl, C6H7)", "ωB97M-V": 112.8, "PW6B95-D3(BJ)": 112.2, "PBE0-D3(BJ)": 98.9, "r²SCAN-D4": 95.5}, {"member": "Hf(CH3O)(MeCp)2(CH3) + SiH3NHSiH3 → Hf(N(SiH3)2)(CH3O)(MeCp)2 + CH4 (MeCp is methylcyclopentadienyl, C6H7)", "ωB97M-V": 70.7, "PW6B95-D3(BJ)": 57.6, "PBE0-D3(BJ)": 63.7, "r²SCAN-D4": 64.0}, {"member": "Hf(CH3O)(MeCp)2(CH3) + SiH3NHSiH3 → Hf(N(SiH3)2)(MeCp)2(CH3) + CH3OH (MeCp is methylcyclopentadienyl, C6H7)", "ωB97M-V": 50.8, "PW6B95-D3(BJ)": 45.8, "PBE0-D3(BJ)": 46.8, "r²SCAN-D4": 52.6}, {"member": "Hf(CH3O)3Cp + SiH3NHSiH3 → Hf(N(SiH3)2)(CH3O)2Cp + CH3OH (Cp is cyclopentadienyl, C5H5)", "ωB97M-V": 19.2, "PW6B95-D3(BJ)": 23.2, "PBE0-D3(BJ)": 15.8, "r²SCAN-D4": 14.5}, {"member": "Hf(CH3O)3Cp + SiH3NHSiH3 → Hf(N(SiH3)2)(CH3O)3 + CpH (Cp is cyclopentadienyl, C5H5)", "ωB97M-V": 97.0, "PW6B95-D3(BJ)": 96.2, "PBE0-D3(BJ)": 84.1, "r²SCAN-D4": 76.7}, {"member": "Hf(MeCp)2(CH3)2 + SiH3NHSiH3 → Hf(N(SiH3)2)(MeCp)(CH3)2 + MeCpH (MeCp is methylcyclopentadienyl, C6H7)", "ωB97M-V": 127.1, "PW6B95-D3(BJ)": 123.8, "PBE0-D3(BJ)": 113.2, "r²SCAN-D4": 110.5}, {"member": "Hf(MeCp)2(CH3)2 + SiH3NHSiH3 → Hf(N(SiH3)2)(MeCp)2(CH3) + CH4 (MeCp is methylcyclopentadienyl, C6H7)", "ωB97M-V": 56.0, "PW6B95-D3(BJ)": 38.7, "PBE0-D3(BJ)": 46.1, "r²SCAN-D4": 49.3}, {"member": "Hf(N(CH3)2)3Cp + SiH3NHSiH3 → Hf(N(SiH3)2)(N(CH3)2)2Cp + HN(CH3)2 (Cp is cyclopentadienyl, C5H5)", "ωB97M-V": 8.4, "PW6B95-D3(BJ)": 6.4, "PBE0-D3(BJ)": 5.3, "r²SCAN-D4": 7.7}, {"member": "Hf(N(CH3)2)3Cp + SiH3NHSiH3 → Hf(N(SiH3)2)(N(CH3)2)3 + CpH (Cp is cyclopentadienyl, C5H5)", "ωB97M-V": 100.1, "PW6B95-D3(BJ)": 92.2, "PBE0-D3(BJ)": 84.0, "r²SCAN-D4": 81.2}, {"member": "Hf(N(CH3)2)4 + SiH3NHSiH3 → Hf(N(SiH3)2)(N(CH3)2)3 + HN(CH3)2", "note": "Its own record has doubts.", "ωB97M-V": -13.5, "PW6B95-D3(BJ)": -13.7, "PBE0-D3(BJ)": -19.4, "r²SCAN-D4": -17.6}, {"member": "HfCl4 + SiH3NHSiH3 → Hf(N(SiH3)2)Cl3 + HCl", "note": "The highest saddle is also held by another of the model's groups (Hf–H 2.41 Å, order 0.15). Unless that is a neighbouring group of the site itself, a surface may not offer it, so the saddle may lie too low.", "ωB97M-V": 60.3, "PW6B95-D3(BJ)": 57.7, "PBE0-D3(BJ)": 54.1, "r²SCAN-D4": 57.3}, {"member": "HfCp2Cl2 + SiH3NHSiH3 → Hf(N(SiH3)2)Cp2Cl + HCl (Cp is cyclopentadienyl, C5H5)", "ωB97M-V": 60.9, "PW6B95-D3(BJ)": 56.5, "PBE0-D3(BJ)": 53.3, "r²SCAN-D4": 57.6}, {"member": "HfCp2Cl2 + SiH3NHSiH3 → Hf(N(SiH3)2)CpCl2 + CpH (Cp is cyclopentadienyl, C5H5)", "ωB97M-V": 122.1, "PW6B95-D3(BJ)": 117.8, "PBE0-D3(BJ)": 108.1, "r²SCAN-D4": 105.8}, {"member": "HfCpCl3 + SiH3NHSiH3 → Hf(N(SiH3)2)Cl3 + CpH (Cp is cyclopentadienyl, C5H5)", "note": "The highest saddle is also held by another of the model's groups (Hf–H 2.47 Å, order 0.15). Unless that is a neighbouring group of the site itself, a surface may not offer it, so the saddle may lie too low.", "ωB97M-V": 120.1, "PW6B95-D3(BJ)": 114.0, "PBE0-D3(BJ)": 104.3, "r²SCAN-D4": 100.5}, {"member": "HfCpCl3 + SiH3NHSiH3 → Hf(N(SiH3)2)CpCl2 + HCl (Cp is cyclopentadienyl, C5H5)", "ωB97M-V": 67.8, "PW6B95-D3(BJ)": 62.8, "PBE0-D3(BJ)": 61.2, "r²SCAN-D4": 64.1}, {"member": "HfI4 + SiH3NHSiH3 → Hf(N(SiH3)2)I3 + HI", "note": "The highest saddle is also held by another of the model's groups (Hf–H 2.33 Å, order 0.20). Unless that is a neighbouring group of the site itself, a surface may not offer it, so the saddle may lie too low.", "ωB97M-V": 59.6, "PW6B95-D3(BJ)": 50.2, "PBE0-D3(BJ)": 51.9, "r²SCAN-D4": 61.9}, {"member": "Mo(N(CH3)2)4 + SiH3NHSiH3 → Mo(N(SiH3)2)(N(CH3)2)3 + HN(CH3)2", "ωB97M-V": 38.0, "PW6B95-D3(BJ)": 31.3, "PBE0-D3(BJ)": 32.2, "r²SCAN-D4": 33.4}, {"member": "MoCl5 + SiH3NHSiH3 → Mo(N(SiH3)2)Cl4 + HCl", "ωB97M-V": 30.0, "PW6B95-D3(BJ)": 25.0, "PBE0-D3(BJ)": 19.2, "r²SCAN-D4": 22.7}, {"member": "MoF6 + SiH3NHSiH3 → Mo(N(SiH3)2)F5 + HF", "ωB97M-V": 79.8, "PW6B95-D3(BJ)": 74.5, "PBE0-D3(BJ)": 77.6, "r²SCAN-D4": 74.8}, {"member": "MoH2Cp2 + SiH3NHSiH3 → MoH(N(SiH3)2)Cp2 + H2 (Cp is cyclopentadienyl, C5H5)", "ωB97M-V": 224.1, "PW6B95-D3(BJ)": 209.1, "PBE0-D3(BJ)": 221.1, "r²SCAN-D4": 212.9}, {"member": "MoO2(acac)2 + SiH3NHSiH3 → MoO2(N(SiH3)2)(acac) + Hacac (acac is acetylacetonate, C5H7O2)", "ωB97M-V": 17.0, "PW6B95-D3(BJ)": 20.7, "PBE0-D3(BJ)": 11.2, "r²SCAN-D4": 12.0}, {"member": "MoO2Br2 + SiH3NHSiH3 → MoO2(N(SiH3)2)Br + HBr", "ωB97M-V": 67.2, "PW6B95-D3(BJ)": 66.6, "PBE0-D3(BJ)": 54.8, "r²SCAN-D4": 56.5}, {"member": "MoOF4 + SiH3NHSiH3 → MoO(N(SiH3)2)F3 + HF", "ωB97M-V": 38.3, "PW6B95-D3(BJ)": 40.7, "PBE0-D3(BJ)": 37.3, "r²SCAN-D4": 35.3}, {"member": "Ru(C2H5)Cp(CO)2 + SiH3NHSiH3 → Ru(N(SiH3)2)Cp(CO)2 + C2H6 (Cp is cyclopentadienyl, C5H5)", "note": "Its own record has doubts.", "ωB97M-V": 188.4, "PW6B95-D3(BJ)": 188.1, "PBE0-D3(BJ)": 186.3, "r²SCAN-D4": 188.8}, {"member": "Si(CH3)2(N(CH3)2)2 + SiH3NHSiH3 → Si(CH3)2(N(CH3)2)(N(SiH3)2) + HN(CH3)2", "ωB97M-V": 100.4, "PW6B95-D3(BJ)": 95.2, "PBE0-D3(BJ)": 98.3, "r²SCAN-D4": 101.5}, {"member": "Si(CH3)3(N(CH3)2) + SiH3NHSiH3 → Si(CH3)3(N(SiH3)2) + HN(CH3)2", "ωB97M-V": 99.0, "PW6B95-D3(BJ)": 95.1, "PBE0-D3(BJ)": 94.6, "r²SCAN-D4": 98.1}, {"member": "Si(CH3)3(NHSi(CH3)3) + SiH3NHSiH3 → Si(CH3)3(N(SiH3)2) + Si(CH3)3(NH2)", "ωB97M-V": 132.6, "PW6B95-D3(BJ)": 127.5, "PBE0-D3(BJ)": 124.4, "r²SCAN-D4": 130.4}, {"member": "Si(CH3)3(OCH3) + SiH3NHSiH3 → Si(CH3)3(N(SiH3)2) + CH3OH", "ωB97M-V": 154.9, "PW6B95-D3(BJ)": 153.4, "PBE0-D3(BJ)": 145.1, "r²SCAN-D4": 149.1}, {"member": "Si(OCH3)3(CH2CH2CH3) + SiH3NHSiH3 → Si(OCH3)2(N(SiH3)2)(CH2CH2CH3) + CH3OH", "ωB97M-V": 124.0, "PW6B95-D3(BJ)": 121.1, "PBE0-D3(BJ)": 116.1, "r²SCAN-D4": 119.0}, {"member": "SiCl(CH3)3 + SiH3NHSiH3 → Si(CH3)3(N(SiH3)2) + HCl", "ωB97M-V": 117.9, "PW6B95-D3(BJ)": 115.8, "PBE0-D3(BJ)": 114.3, "r²SCAN-D4": 119.9}, {"member": "SiCl3(CH2CH2CH3) + SiH3NHSiH3 → SiCl2(N(SiH3)2)(CH2CH2CH3) + HCl", "note": "Its own record has doubts.", "ωB97M-V": 68.1, "PW6B95-D3(BJ)": 67.1, "PBE0-D3(BJ)": 62.5, "r²SCAN-D4": 70.0}, {"member": "Ti(N(CH3)2)4 + SiH3NHSiH3 → Ti(N(SiH3)2)(N(CH3)2)3 + HN(CH3)2", "note": "Its own record has doubts.", "ωB97M-V": 31.5, "PW6B95-D3(BJ)": 28.1, "PBE0-D3(BJ)": 20.9, "r²SCAN-D4": 21.9}, {"member": "WCl5 + SiH3NHSiH3 → W(N(SiH3)2)Cl4 + HCl", "note": "Its own record has doubts.", "ωB97M-V": 22.0, "PW6B95-D3(BJ)": 19.7, "PBE0-D3(BJ)": 14.5, "r²SCAN-D4": 18.9}, {"member": "WF6 + SiH3NHSiH3 → W(N(SiH3)2)F5 + HF", "ωB97M-V": 104.5, "PW6B95-D3(BJ)": 99.7, "PBE0-D3(BJ)": 102.1, "r²SCAN-D4": 99.3}, {"member": "Zr(N(CH3)2)4 + SiH3NHSiH3 → Zr(N(SiH3)2)(N(CH3)2)3 + HN(CH3)2", "note": "Its own record has doubts.", "ωB97M-V": -11.8, "PW6B95-D3(BJ)": -13.1, "PBE0-D3(BJ)": -18.7, "r²SCAN-D4": -14.2}], "agreement": {"margin": 4.0, "all methods": {"on_each_member's_sign": {"agree": 38, "disagree": 1, "too_close_to_tell": 2}, "on_each_pair's_order": {"agree": 751, "disagree": 11, "too_close_to_tell": 58}}, "PW6B95-D3(BJ) against ωB97M-V": {"on_each_member's_sign": {"agree": 40, "disagree": 0, "too_close_to_tell": 1}, "on_each_pair's_order": {"agree": 774, "disagree": 2, "too_close_to_tell": 44}, "mean_difference": -3.96, "mean_absolute_difference_as_percent_of_the_mean_size": 6.2, "mean_absolute_difference_in_changes_between_members_as_percent_of_their_mean_size": 7.9}, "PBE0-D3(BJ) against ωB97M-V": {"on_each_member's_sign": {"agree": 39, "disagree": 1, "too_close_to_tell": 1}, "on_each_pair's_order": {"agree": 771, "disagree": 1, "too_close_to_tell": 48}, "mean_difference": -8.04, "mean_absolute_difference_as_percent_of_the_mean_size": 10.8, "mean_absolute_difference_in_changes_between_members_as_percent_of_their_mean_size": 8.2}, "r²SCAN-D4 against ωB97M-V": {"on_each_member's_sign": {"agree": 39, "disagree": 1, "too_close_to_tell": 1}, "on_each_pair's_order": {"agree": 762, "disagree": 7, "too_close_to_tell": 51}, "mean_difference": -7.13, "mean_absolute_difference_as_percent_of_the_mean_size": 10.2, "mean_absolute_difference_in_changes_between_members_as_percent_of_their_mean_size": 12.5}}}]}